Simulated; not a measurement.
{"series": "Ordered monolayers: R = benzyl; bare Cu₂O(111); 4.84 molecules per nm²", "what_changes": "the head", "about": "These values are gathered from the members' own records, and the series may have further members that aren't given here. A pair of members is compared in the methods that have both. The methods disagree on it if two put it in opposite orders, each by more than any stated margin, and it's otherwise too close to tell if one is within that margin. Signs are counted likewise. A percentage is null where the mean size is within the margin. Agreement between methods doesn't show that they're right.", "quantities": [{"quantity": "the energy of the equation, per molecule, in eV", "methods_and_checks": ["Plane-wave PAW DFT in VASP 6.6.1, at 0 K with no vibrations. rev-vdW-DF2 relaxed the structures, and r²SCAN+rVV10, optB88-vdW and BEEF-vdW are single points on those. These calculations missed our marks against measured monolayers, as their changes of work function are off by 69 to 87%, mostly too negative, and their energies are unchecked. A second, harder search of 55 random layers found a packing over 0.1 eV lower for 3 of them, by up to 0.3 eV (16%). It moved their changes of work function, which depend strongly on the packing, by about 0.14 eV (12%) on average, and by up to 1.6 eV."], "members": [{"member": "R–COOH → RCOO* + H*", "note": "Not every molecule has a bond to the face, going by distances. Protons moved as it relaxed. In each cell the molecules have given 1 to the face, where by the equation they give 3. The values are of the relaxed structure. One of the face's Cu has moved by 1.4 Å under the layer, and the values include that change of the face.", "rev-vdW-DF2": -1.61, "r²SCAN+rVV10": -1.81, "optB88-vdW": -1.88, "BEEF-vdW": -1.14}, {"member": "R–PO(OH)₂ → RPO₃H* + H*", "note": "Not every molecule has a bond to the face, going by distances. Protons moved as it relaxed. In each cell the molecules have given 2 to the face, where by the equation they give 3. The values are of the relaxed structure. One of the face's Cu has moved by 1.0 Å under the layer, and the values include that change of the face.", "rev-vdW-DF2": -2.18, "r²SCAN+rVV10": -2.39, "optB88-vdW": -2.49, "BEEF-vdW": -1.52}, {"member": "R–SH → RS* + H*", "note": "The molecules have pulled 2 Cu a cell out of the face, so they may go on to etch it.", "rev-vdW-DF2": -1.99, "r²SCAN+rVV10": -2.16, "optB88-vdW": -2.18, "BEEF-vdW": -1.59}], "agreement": {"margin": 0.1, "all methods": {"on_each_member's_sign": {"agree": 3, "disagree": 0}, "on_each_pair's_order": {"agree": 2, "disagree": 0, "too_close_to_tell": 1}}, "r²SCAN+rVV10 against rev-vdW-DF2": {"on_each_member's_sign": {"agree": 3, "disagree": 0}, "on_each_pair's_order": {"agree": 3, "disagree": 0}, "mean_difference": -0.193, "mean_absolute_difference_as_percent_of_the_mean_size": 10.0, "mean_absolute_difference_in_changes_between_members_as_percent_of_their_mean_size": 7.0}, "optB88-vdW against rev-vdW-DF2": {"on_each_member's_sign": {"agree": 3, "disagree": 0}, "on_each_pair's_order": {"agree": 3, "disagree": 0}, "mean_difference": -0.257, "mean_absolute_difference_as_percent_of_the_mean_size": 13.3, "mean_absolute_difference_in_changes_between_members_as_percent_of_their_mean_size": 21.1}, "BEEF-vdW against rev-vdW-DF2": {"on_each_member's_sign": {"agree": 3, "disagree": 0}, "on_each_pair's_order": {"agree": 2, "disagree": 0, "too_close_to_tell": 1}, "mean_difference": 0.51, "mean_absolute_difference_as_percent_of_the_mean_size": 26.5, "mean_absolute_difference_in_changes_between_members_as_percent_of_their_mean_size": 45.6}}}, {"quantity": "the change of work function, in eV", "methods_and_checks": ["Plane-wave PAW DFT in VASP 6.6.1, at 0 K with no vibrations. rev-vdW-DF2 relaxed the structures, and r²SCAN+rVV10, optB88-vdW and BEEF-vdW are single points on those. These calculations missed our marks against measured monolayers, as their changes of work function are off by 69 to 87%, mostly too negative, and their energies are unchecked. A second, harder search of 55 random layers found a packing over 0.1 eV lower for 3 of them, by up to 0.3 eV (16%). It moved their changes of work function, which depend strongly on the packing, by about 0.14 eV (12%) on average, and by up to 1.6 eV."], "members": [{"member": "R–COOH → RCOO* + H*", "note": "Not every molecule has a bond to the face, going by distances. Protons moved as it relaxed. In each cell the molecules have given 1 to the face, where by the equation they give 3. The values are of the relaxed structure. One of the face's Cu has moved by 1.4 Å under the layer, and the values include that change of the face.", "rev-vdW-DF2": -1.12, "r²SCAN+rVV10": -1.15, "optB88-vdW": -1.12, "BEEF-vdW": -1.01}, {"member": "R–PO(OH)₂ → RPO₃H* + H*", "note": "Not every molecule has a bond to the face, going by distances. Protons moved as it relaxed. In each cell the molecules have given 2 to the face, where by the equation they give 3. The values are of the relaxed structure. One of the face's Cu has moved by 1.0 Å under the layer, and the values include that change of the face.", "rev-vdW-DF2": -0.95, "r²SCAN+rVV10": -0.94, "optB88-vdW": -0.95, "BEEF-vdW": -0.83}, {"member": "R–SH → RS* + H*", "note": "The molecules have pulled 2 Cu a cell out of the face, so they may go on to etch it.", "rev-vdW-DF2": -1.47, "r²SCAN+rVV10": -1.48, "optB88-vdW": -1.48, "BEEF-vdW": -1.36}], "agreement": {"margin": 0.3, "all methods": {"on_each_member's_sign": {"agree": 3, "disagree": 0}, "on_each_pair's_order": {"agree": 2, "disagree": 0, "too_close_to_tell": 1}}, "r²SCAN+rVV10 against rev-vdW-DF2": {"on_each_member's_sign": {"agree": 3, "disagree": 0}, "on_each_pair's_order": {"agree": 2, "disagree": 0, "too_close_to_tell": 1}, "mean_difference": -0.01, "mean_absolute_difference_as_percent_of_the_mean_size": 1.4, "mean_absolute_difference_in_changes_between_members_as_percent_of_their_mean_size": 7.7}, "optB88-vdW against rev-vdW-DF2": {"on_each_member's_sign": {"agree": 3, "disagree": 0}, "on_each_pair's_order": {"agree": 2, "disagree": 0, "too_close_to_tell": 1}, "mean_difference": -0.00333, "mean_absolute_difference_as_percent_of_the_mean_size": 0.3, "mean_absolute_difference_in_changes_between_members_as_percent_of_their_mean_size": 1.9}, "BEEF-vdW against rev-vdW-DF2": {"on_each_member's_sign": {"agree": 3, "disagree": 0}, "on_each_pair's_order": {"agree": 2, "disagree": 0, "too_close_to_tell": 1}, "mean_difference": 0.113, "mean_absolute_difference_as_percent_of_the_mean_size": 9.6, "mean_absolute_difference_in_changes_between_members_as_percent_of_their_mean_size": 1.9}}}]}